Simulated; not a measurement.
{"formula": "AgInGeTe4", "space_group": "I-4", "property": "Seebeck coefficient against doping and temperature", "of": {"carriers": "holes"}, "method": {"name": "Boltzmann equation at a constant relaxation time, on r²SCAN's bands with spin–orbit coupling and without rVV10", "program": "The DFT code and BoltzTraP2 26.3.1", "known_error": "In our tests on 18 doped crystals with gaps under 1 eV in r²SCAN, it missed 76 measured coefficients by 24 μV/K in the median, and nine in ten by under 100."}, "notes": ["BoltzTraP2 interpolated the bands from 256 k-points that symmetry leaves distinct, and misses further points near the edges by about 1 meV.", "Each mass is that of one parabolic band with as many holes and the same conductivity or Seebeck coefficient. Those are of the holes alone, and count the undoped crystal's own among them.", "The values without an axis are for grains of all orientations side by side.", "While one sign of carrier conducts, the coefficient depends on how the relaxation time changes with energy, and not on its length. The second set of values has scattering in proportion to the density of states, which in doped crystals missed measurements by more, nearly always falling short, and sometimes had the wrong sign.", "Doping only moves the Fermi level in the static crystal's bands, which is crude at 10²¹ per cm³. Phonon drag and polarons are left out, and whether the crystal can be so doped or so heated isn't calculated.", "The remaining notes are on the crystal's structure and ground state.", "r²SCAN+rVV10 puts Cu's and Ag's filled d levels too high, so such a compound's gap is typically 0.6 to 1.1 eV too narrow, and can close.", "With spin–orbit coupling a gap in r²SCAN+rVV10 is usually too narrow, so it needn't be nearer the real one than the gap without."], "caution": "Some of these results are doubtful; see the notes after them.", "structure": {"cell": {"a": 6.145, "c": 11.901}, "sites": [["Ag", "2a", 0, 0, 0], ["In", "2c", 0, 0.5, 0.25], ["Ge", "2b", 0, 0, 0.5], ["Te", "8g", 0.2054, 0.2677, 0.6329]], "relaxed_in": "r²SCAN+rVV10", "starting_structure": "a guess, made by putting other elements into another crystal's structure, and relaxing or resizing it with learned potentials"}, "values": {"net_doping_per_cm3": [1e+18, 1e+19, 1e+20, 1e+21], "seebeck_coefficient_microvolt_per_K": {"300 K": [431, 250, 107, 38], "600 K": [556, 363, 186, 73], "900 K": [306, 422, 245, 103]}, "seebeck_coefficient_with_scattering_by_density_of_states_microvolt_per_K": {"300 K": [301, 138, 56, 5], "600 K": [446, 258, 108, 12], "900 K": [291, 323, 154, 26]}, "seebeck_coefficient_by_axis_microvolt_per_K": {"a": {"300 K": [423, 244, 106, 38], "600 K": [553, 360, 185, 73], "900 K": [324, 422, 244, 101]}, "c": {"300 K": [450, 263, 109, 37], "600 K": [562, 368, 188, 75], "900 K": [270, 424, 247, 106]}}, "conductivity_over_relaxation_time_1e18_per_ohm_m_s": {"300 K": [0.059, 0.56, 5.0, 37], "600 K": [0.05, 0.49, 4.6, 35], "900 K": [0.09, 0.44, 4.2, 33]}, "conductivity_over_relaxation_time_by_axis_1e18_per_ohm_m_s": {"a": {"300 K": [0.062, 0.58, 5.0, 37], "600 K": [0.05, 0.5, 4.6, 35], "900 K": [0.089, 0.44, 4.2, 32]}, "c": {"300 K": [0.052, 0.52, 5.0, 37], "600 K": [0.049, 0.48, 4.6, 35], "900 K": [0.094, 0.44, 4.2, 33]}}, "undoped_seebeck_coefficient_microvolt_per_K": {"600 K": 74, "900 K": 81}, "undoped_seebeck_coefficient_with_scattering_by_density_of_states_microvolt_per_K": {"600 K": 134, "900 K": 133}, "undoped_seebeck_coefficient_by_axis_microvolt_per_K": {"a": {"600 K": 131, "900 K": 108}, "c": {"600 K": -25, "900 K": 33}}, "undoped_conductivity_over_relaxation_time_1e18_per_ohm_m_s": {"600 K": 0.0034, "900 K": 0.076}, "undoped_conductivity_over_relaxation_time_by_axis_1e18_per_ohm_m_s": {"a": {"600 K": 0.0033, "900 K": 0.073}, "c": {"600 K": 0.0038, "900 K": 0.081}}, "undoped_carriers_of_each_sign_per_cm3": {"600 K": 3.8e+16, "900 K": 9.9e+17}, "fermi_level_below_the_valence_band_top_eV": {"300 K": [-0.05, 0.01, 0.11, 0.36], "600 K": [-0.18, -0.06, 0.08, 0.34], "900 K": [-0.31, -0.16, 0.03, 0.31]}, "conductivity_mass_in_electron_masses": {"300 K": [0.48, 0.51, 0.57, 0.76], "600 K": [0.57, 0.57, 0.61, 0.8], "900 K": [0.64, 0.65, 0.67, 0.87]}, "seebeck_mass_in_electron_masses": {"300 K": [0.61, 0.68, 0.84, 1.3], "600 K": [0.82, 0.84, 0.92, 1.3], "900 K": [0.96, 0.96, 1.0, 1.2]}, "highest_power_factor_over_relaxation_time_1e10_W_per_m_K2_s": {"300 K": 5.7, "600 K": 19, "900 K": 35}, "doping_at_that_power_factor_per_cm3": {"300 K": 1e+20, "600 K": 7e+20, "900 K": 6e+20}, "seebeck_coefficient_at_that_power_factor_microvolt_per_K": {"300 K": 107, "600 K": 86, "900 K": 126}, "with_a_coefficient_of_at_least_100_microvolt_per_K": {"highest_power_factor_over_relaxation_time_1e10_W_per_m_K2_s": {"600 K": 19}, "doping_at_that_power_factor_per_cm3": {"600 K": 5e+20}, "seebeck_coefficient_at_that_power_factor_microvolt_per_K": {"600 K": 101}}, "gap_of_these_bands_eV": 0.72}, "ground_state": {"method": "r²SCAN+rVV10", "program": "dft", "energy_above_hull_meV_per_atom": 0, "magnetic_order": "none"}, "notes_on_the_results": {"notes": ["The undoped crystal's own electrons and holes change the coefficient by 10 μV/K or more up to 10¹⁸ per cm³ at 900 K, and the second set's often at heavier doping and lower temperature too. Those values hang on the gap, and on giving electrons and holes the same relaxation time. r²SCAN usually makes a gap too narrow. HSE06 gives these bands a gap of 1.10 eV.", "The bands have a gap of 0.72 eV, against a gap of 0.95 eV without spin–orbit coupling.", "Within 0.3 eV of their top, the valence bands have maxima at Γ (one valley) and at Γ (one valley, 0.07 eV lower).", "The undoped values hang on the gap, and the coefficient above all on the assumption that electrons and holes have the same relaxation time. At 600 K they hold only for a perfect crystal, since a real one's defects can outnumber so few carriers. At 300 K the gap is too wide for the sums to give them.", "The highest power factor is sought among the dopings of 10¹⁷ to 10²¹ per cm³ that give the coefficient the carriers' own sign, and leave the Fermi level within 0.5 eV of the gap. At 600 K its coefficient is under 100 μV/K in size, so the carriers' own conduction of heat would leave a poor thermoelectric."]}, "run_times": {"this_property": ["r²SCAN single point, 2 runs (7 atoms): 10 s (4×4×4 k-mesh) and 28 s (200 k-points) on 4 vCPUs (AMD EPYC).", "r²SCAN single point with band energies, 2 runs (7 atoms, 5×5×5 k-mesh): 14 s (bands at 6 k-points) and 27 s (bands at 87 k-points) on 4 vCPUs (AMD EPYC).", "r²SCAN+SOC single point with band energies, 4 runs (7 atoms, 75 k-points): from 9 s (bands at 11 k-points) to 45 s (bands at 136 k-points) on 16 vCPUs (AMD EPYC), summing to 98 s.", "BoltzTraP2, band interpolation and Boltzmann transport (7 atoms, 10 bands, 256 irreducible k-points): 12 s on 4 vCPUs (Intel Xeon).", "BoltzTraP2, band interpolation and search for valleys (7 atoms, 10 bands, 256 irreducible k-points): 10 s on 4 vCPUs (Intel Xeon).", "Together these used 33 vCPU-minutes."]}}